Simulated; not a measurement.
{"formula": "Y4IrSn3", "space_group": "Pmm2", "property": "plasma frequency and Fermi velocity", "method": {"name": "r²SCAN", "program": "The DFT code and BoltzTraP2 26.3.1", "known_error": "In our tests on 28 metals, its plasma frequencies missed the measured ones by 13% in the median and were mostly too high, most of all in the magnets Fe and FeSn, at 1.7 and 2.6 times the measured."}, "notes": ["BoltzTraP2 interpolated the bands from 448 irreducible k-points. The sums over the Fermi surface are at 300 K, without spin–orbit coupling. The plasma frequency is Drude's, unscreened. All electrons are taken to have one mean free path λ, which isn't calculated. Correlations that make electrons heavier are left out."], "structure": {"cell": {"a": 4.352, "b": 4.297, "c": 11.166}, "sites": [["Y", "1a", 0, 0, 0], ["Y", "1b", 0, 0.5, 0.4544], ["Y", "1c", 0.5, 0, 0.6963], ["Y", "1d", 0.5, 0.5, 0.2026], ["Ir", "1a", 0, 0, 0.2551], ["Sn", "1b", 0, 0.5, 0.742], ["Sn", "1c", 0.5, 0, 0.4165], ["Sn", "1d", 0.5, 0.5, 0.9237]], "relaxed_in": "r²SCAN", "starting_structure": "a guess, made by putting other elements into a known structure and scaling its cell"}, "values": {"plasma_frequency_eV": 2.6, "rms_fermi_velocity_1e5_m_per_s": 3.21, "resistivity_times_mean_free_path_1e-16_ohm_m2": 25.7, "lowest_plasma_frequency_eV": 1.56, "highest_plasma_frequency_eV": 3.26, "resistivity_times_mean_free_path_along_best_axis_1e-16_ohm_m2": 18.9, "resistivity_times_mean_free_path_along_worst_axis_1e-16_ohm_m2": 53.9}, "ground_state": {"method": "r²SCAN", "program": "dft", "energy_above_hull_meV_per_atom": 87, "magnetic_order": "none"}, "notes_on_the_results": {"notes": ["The plasma frequency is 3.26 eV along a, 2.69 along b and 1.56 along c, with a root mean square of 2.60. On their own k-mesh, these sums have 0.65 states per eV and atom at the Fermi level.", "The resistivity times λ is 18.9 × 10⁻¹⁶ Ω m² along a, 22.1 along b and 53.9 along c, with a harmonic mean of 25.7."]}, "run_times": {"this_property": ["r²SCAN single point with band energies (8 atoms, 240 k-points, bands at 72 k-points): 25 s on 4 vCPUs (AMD EPYC).", "r²SCAN single point with band energies, 4 runs (8 atoms, 240 k-points): from 14 s (bands at 180 k-points) to 21 s (bands at 320 k-points) on 16 vCPUs (AMD EPYC), summing to 74 s.", "BoltzTraP2, band interpolation and Boltzmann transport, 3 runs (8 atoms, 7 bands): from 3 s (72 irreducible k-points) to 4 s (448 irreducible k-points) on 4 vCPUs (AMD EPYC), summing to 10 s.", "Together these used 22 vCPU-minutes."]}}